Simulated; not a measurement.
{"series": "The size of Re on a site of Al in crystals with a gap, at the charge 0", "what_changes": "the host", "about": "These values are gathered from the members' own records, and the series may have further members that aren't given here. A pair of members is compared in the methods that have both. The methods disagree on it if two put it in opposite orders, each by more than any stated margin, and it's otherwise too close to tell if one is within that margin. Signs are counted likewise. A percentage is null where the mean size is within the margin. Agreement between methods doesn't show that they're right.", "quantities": [{"quantity": "the relaxation volume, in Å³", "methods_and_checks": ["Plane-wave PAW DFT, from supercells' stresses, with each method on its own lattice. Against measurements, and as a share of their mean size, HSE06 missed the volumes of 12 dopants in Si, Ge, GaAs and diamond by 20% on average, the pressure shifts of 16 levels in Si, Ge, GaAs and InP by 19%, and the traceless dipoles of 6 defects in Si and diamond by 26%, with every clear sign right. Most of those levels' shifts are largely the band's own. No other host was checked, and so no oxide or nitride."], "members": [{"member": "wurtzite AlN", "HSE06": 4.0, "DD-r²SCAN": 4.3, "r²SCAN": 4.2}, {"member": "α-Al2O3", "HSE06": 8.5, "DD-r²SCAN": 8.7, "r²SCAN": 8.7}], "agreement": {"margin": 0.7, "all methods": {"on_each_member's_sign": {"agree": 2, "disagree": 0}, "on_each_pair's_order": {"agree": 1, "disagree": 0}}, "DD-r²SCAN against HSE06": {"on_each_member's_sign": {"agree": 2, "disagree": 0}, "on_each_pair's_order": {"agree": 1, "disagree": 0}, "mean_difference": 0.25, "mean_absolute_difference_as_percent_of_the_mean_size": 4.0, "mean_absolute_difference_in_changes_between_members_as_percent_of_their_mean_size": 2.2}, "r²SCAN against HSE06": {"on_each_member's_sign": {"agree": 2, "disagree": 0}, "on_each_pair's_order": {"agree": 1, "disagree": 0}, "mean_difference": 0.2, "mean_absolute_difference_as_percent_of_the_mean_size": 3.2, "mean_absolute_difference_in_changes_between_members_as_percent_of_their_mean_size": 0.0}}}]}